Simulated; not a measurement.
{"formula": "In4SnSe7", "space_group": "Pc", "property": "effective masses", "method": {"name": "r²SCAN+rVV10 without spin–orbit coupling or phonons, as the bare bands' conductivity masses, averaged over each edge's carriers at 300 K", "program": "The DFT code and BoltzTraP2 26.3.1", "known_error": "In our tests against HSE06 with spin–orbit coupling, r²SCAN's mean masses were 8% off for the electrons of 12 semiconductors and 13% off for the holes of nine, which were mostly too light."}, "notes": ["A carrier's mass is the harmonic mean over directions.", "The distance to the next band is the least at one k-point, among the states within 0.1 eV of the edge.", "Spin–orbit coupling on its heavy atoms can change the masses markedly.", "Coordinates of k are in the reciprocal axes of the conventional cell.", "The remaining notes are on the crystal's structure and ground state.", "The gap in r²SCAN+rVV10 is typically 20 to 30% too narrow, by our tests."], "structure": {"cell": {"a": 8.013, "b": 7.093, "c": 13.794, "beta": 108.32}, "sites": [["In", "2a", 0, 0.0679, 0], ["In", "2a", 0.2579, 0.4186, 0.5131], ["In", "2a", 0.3891, 0.2565, 0.2511], ["In", "2a", 0.5117, 0.0804, 0.0055], ["Sn", "2a", 0.8663, 0.3442, 0.2062], ["Se", "2a", 0.1003, 0.0585, 0.2008], ["Se", "2a", 0.2118, 0.2504, 0.9211], ["Se", "2a", 0.383, 0.3975, 0.7055], ["Se", "2a", 0.5107, 0.2695, 0.4518], ["Se", "2a", 0.63, 0.0584, 0.205], ["Se", "2a", 0.738, 0.2944, 0.9653], ["Se", "2a", 0.9533, 0.2703, 0.4289]], "relaxed_in": "r²SCAN+rVV10", "starting_structure": "a guess, made by putting other elements into another crystal's structure, and relaxing or resizing it with learned potentials"}, "values": {"electron_mass_mₑ": 0.31, "electron_masses_by_direction_mₑ": {"at 7° from a": 0.24, "along b": 0.25, "at 7° from the normal to the ab plane": 0.75}, "electron_density_of_states_mass_mₑ": 0.34, "effective_density_of_conduction_states_at_300_K_per_cm3": 5e+18, "conduction_bottom_at": "Γ", "distance_to_the_next_conduction_band_eV": 0.39, "hole_mass_mₑ": 2.7, "hole_masses_by_direction_mₑ": {"along b": 2.0, "at 19° from a": 2.2, "at 19° from the normal to the ab plane": 7.2}, "hole_density_of_states_mass_mₑ": 3.4, "effective_density_of_valence_states_at_300_K_per_cm3": 1.6e+20, "valence_top_at": "zone-boundary point k = (0.5, 0, 0)", "distance_to_the_next_valence_band_eV": 0.0}, "ground_state": {"method": "r²SCAN+rVV10", "program": "dft", "energy_above_hull_meV_per_atom": 22, "magnetic_order": "none"}, "run_times": {"this_property": ["r²SCAN+rVV10 single point with band energies, 6 runs (24 atoms, 12 k-points): from 29 s (bands at 26 k-points) to 5.1 min (bands at 320 k-points) on 16 vCPUs, summing to 19 min.", "BoltzTraP2, band interpolation and Boltzmann transport (24 atoms, 8 bands, 626 irreducible k-points): 12 s on 4 vCPUs (AMD EPYC).", "Together these used 5.0 vCPU-hours."]}}